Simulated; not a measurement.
{"reaction": "Ru(chd)(CO)2 + B(OH)(OSiH3)2 → RuH(OB(OSiH3)2)(chd)(CO)2", "site": "B(OH)(OSiH3)2 stands for boron's hydroxyl. The surface is silica.", "fragment": "Ru(chd)(CO)2 is a fragment of the precursor Ru(chd)(CO)3, and the cost of making it is left out.", "what": "Oxidative addition. It breaks H–O, and makes Ru–H and Ru–O.", "abbreviations": {"chd": "1,3-cyclohexadiene, C6H8"}, "about": "In area-selective deposition, unwanted growth often starts at a few sites or flaws of the surface that should stay bare. This is one first reaction at such a site, of a precursor, a fragment of one, an inhibitor, a co-reactant or a by-product. The second reactant is a small molecule that stands for one site of a surface, and its other groups only cap the bonds that would go on into the solid. It's free in the gas, so it lacks the solid's stiffness, crowding and neighbouring sites, and a cap that bends round and binds can set a value or a trend. Each molecule is taken as a monomer, though some dimerise, as many of Al's do. The entropies and rates are those of two free molecules, so they don't give a chance of sticking to a surface. The reaction was listed by rule, so the same pair may react faster in another way, and its molecules may never have been made. A complex may be held by a cap, and needn't be the lowest. Formulas show which atoms were joined at the start, and no multiple bonds.", "method": {"program": "PySCF 2.15.1, in Gaussian basis sets with density fitting. Elements beyond Kr have scalar-relativistic core potentials, and lighter ones no relativity.", "search": "The learned potential OrbMol-v2 searched each molecule's shapes, conformers and spins. It sought the path from random guesses with the bonds half made, and by drawing the free molecules together, and followed each saddle down on both sides. Isomers of one complex are taken to interconvert freely.", "structures": "The lowest few forms of each molecule and the lowest path's saddles were relaxed in ωB97X-D3(BJ), in def2-TZVP with def2-SVP on C and H. So were that path's intermediates, and the reactants' complex and the deepest one where the potential binds them by over 34 kJ/mol, in one whole spin. That functional also gave the harmonic vibrations (by finite differences), the dipoles, the Mayer bond orders and the Hirshfeld charges, whose free atoms are spherical, spin-restricted Hartree–Fock ones.", "energies": "Single points on those structures in def2-TZVPD, with no counterpoise correction. ωB97M-V is the main method, and each molecule has the spin that is lowest in it. Open shells are unrestricted, and so is a singlet saddle, pair's complex or molecule with a partly filled d shell, where ωB97X-D3(BJ) finds that lower. Those states were tested for stability only in that functional, from which the others start. The d⁰ molecules of Cr, Ru and Os were tested too, unless a doubt says otherwise, but are taken as open shells only where all four functionals prefer that by 8 kJ/mol or more, since exact exchange favours it. Other singlet molecules are restricted and untested. r²SCAN has no exact exchange, and usually puts barriers too low. Spin–orbit coupling is left out, but for the levels of free O, OH and halogen atoms, which are from separate first-order PBE0 runs in our DFT code.", "thermal_terms": "Ideal gases at 1 bar, of rigid rotors with unscaled harmonic vibrations, each in one conformer. The entropy of modes under about 100 cm⁻¹ is damped by Grimme's formula. All the methods share these terms.", "rates": "Transition-state theory from the free reactants over each saddle, with Eckart's tunnelling. That is in series with their meeting, as hard spheres 5 Å across, and with the products' parting, by detailed balance with such a meeting (or for a single product, with its falling apart at kT/h). They're forward rates, in the limit of high pressure, with any complex in a steady state. An error of 10 kJ/mol changes one eightfold at 300 °C. The shared entropies' error can be tenfold too, and isn't in the spread."}, "known_errors": ["Against measurements on small molecules, ωB97M-V missed three of our five marks. Its reaction enthalpies are off by 7 kJ/mol on average (8%) in 27 cases with no transition metal, which passed, and by 20 (24%) in 14 with one, which missed. Its 16 rates of abstraction are off threefold on average, which passed. Its 12 other rates are off twentyfold, and their changes between like cases by 106%, which missed. The worst are its only two of transition metals: Ti(NMe2)4 with NH3 is ten million times too slow, for no known reason, and Fe(CO)4 with H2, which changes spin, 20,000 times too fast. Its 20 activation energies are off by 7 kJ/mol (42%), which missed. In that order CCSD(T), which lacks that Ti case, is off by 6%, 16%, elevenfold, eightfold and 21%. Four more cases have no calculated rate. Nearly all the rates are of silanes and germanes, and none is of Mo, W, Ru, Rh or Ir, nor of an exchange between centres, a silylation, an addition to an oxo or a transfer of O.", "In 47 random cases with a rate, most of them small, a separate search from other random starts gave one over ten times higher in 1 (2%), by 300,000 times, and over ten times lower in 2.", "DFT refines only the potential's lowest saddle for a stage, unless that fails. ", "No site's model was checked against a measurement on a surface. So a small difference between two sites may be chance."], "molecules": {"Ru(chd)(CO)2": {"spin": "singlet", "charges_e": ["Ru +0.30"], "dipole_D": 2.56, "symmetry_number": 1}, "B(OH)(OSiH3)2": {"spin": "singlet", "reacting_bonds": ["H–O 0.96 Å, order 0.91"], "dipole_D": 0.68, "symmetry_number": 1}, "RuH(OB(OSiH3)2)(chd)(CO)2": {"spin": "singlet", "reacting_bonds": ["Ru–H 1.59 Å, order 0.78", "Ru–O 2.13 Å, order 0.44"], "charges_e": ["Ru +0.37"], "dipole_D": 5.64, "symmetry_number": 1}}, "the_parted_bond_in_the_product": "H–O 3.68 Å, order 0.00", "of_which_zero_point_kJ_mol": -2.1, "reaction_entropy_at_298_K_J_mol_K": -203.1, "paths": [{"whole_spin": "singlet", "tries": 336, "path": "The lowest found. A lower one may exist.", "stages": [{"saddle_between": "the reactants' complex and the product, by descents on the potential, whose saddle is like this one", "imaginary_mode_cm-1": "1184i", "enthalpy_over_the_free_reactants_at_298_K_kJ_mol": {"ωB97M-V": 70.6, "PW6B95-D3(BJ)": 84.3, "PBE0-D3(BJ)": 79.4, "r²SCAN-D4": 65.8, "range": "18.5 kJ/mol, 25% of their mean size", "signs": "agree"}, "of_which_zero_point_kJ_mol": -10.1, "entropy_at_298_K_J_mol_K": -190.0, "parting": ["H–O 1.45 Å, order 0.22"], "forming": ["Ru–H 1.61 Å, order 0.60", "Ru–O 2.18 Å, order 0.34"], "charge_on_the_first_reactants_atoms_e": 0.29, "structure_Å": "Ru 0.00 0.00 0.00; C 0.66 -0.34 1.99; H 1.04 -1.32 2.30; C -0.73 -0.03 2.03; H -1.47 -0.78 2.31; C -1.09 1.23 1.48; H -2.15 1.40 1.29; C -0.25 2.46 1.80; H -0.49 3.26 1.08; H -0.55 2.85 2.79; C 1.25 2.14 1.77; H 1.72 2.33 2.75; H 1.77 2.78 1.05; C 1.48 0.68 1.39; H 2.53 0.41 1.21; C 1.23 -1.12 -0.94; O 2.01 -1.77 -1.46; C 0.17 1.49 -1.30; O 0.27 2.34 -2.05; O -1.86 -0.78 -0.82; H -0.78 -1.40 -0.07; B -1.99 -1.05 -2.13; O -0.92 -1.06 -3.00; Si -0.98 -1.39 -4.62; H -1.50 -2.76 -4.87; H -1.83 -0.40 -5.33; H 0.41 -1.29 -5.12; O -3.25 -1.32 -2.65; Si -4.63 -1.32 -1.75; H -5.74 -1.65 -2.67; H -4.57 -2.35 -0.68; H -4.88 0.01 -1.13"}], "lowest_complexes_found": [{"what": "the reactants' complex", "enthalpy_over_the_free_reactants_at_298_K_kJ_mol": {"ωB97M-V": -64.8, "PW6B95-D3(BJ)": -55.0, "PBE0-D3(BJ)": -58.0, "r²SCAN-D4": -60.8, "range": "9.8 kJ/mol, 16% of their mean size", "signs": "agree"}, "entropy_at_298_K_J_mol_K": -193.1, "parting": ["H–O 0.97 Å, order 0.86"], "forming": ["Ru–H 2.71 Å, order 0.02", "Ru–O 3.38 Å, order 0.00"], "charge_on_the_first_reactants_atoms_e": -0.02}]}], "rates": {"°C": [100, 200, 300, 400], "log10_rate_constant_cm3_per_molecule_and_s": {"ωB97M-V": [-25.9, -23.9, -22.6, -21.6], "PW6B95-D3(BJ)": [-27.8, -25.5, -23.9, -22.7], "PBE0-D3(BJ)": [-27.1, -24.9, -23.4, -22.3], "r²SCAN-D4": [-25.2, -23.4, -22.2, -21.3], "range": [2.6, 2.1, 1.7, 1.4]}, "ωB97M-V_log10_chance_per_collision": [-16.3, -14.4, -13.1, -12.1], "ωB97M-V_limited_at_300_°C_by": "a saddle", "ωB97M-V_tunnelling_factor_at_the_highest_saddle": [2.8, 1.8, 1.5, 1.3]}, "doubts": ["Some of these results are doubtful; see the notes after them."], "notes_on_the_results": {"doubts": ["In ωB97X-D3(BJ) RuH(OB(OSiH3)2)(chd)(CO)2 has a singlet form at least 16 kJ/mol lower, in which one Si–H bond has parted, so it may not last.", "The product's values are for its lowest isomer, whose new ligands are 162° apart. The path may end in a higher isomer that has them side by side, and no way between the two was sought."]}, "run_times": ["search over shapes, conformers and spins, with the learned potential OrbMol-v2, 2 runs (13 to 19 atoms): 47 to 74 s each on 4 vCPUs (AMD EPYC).", "ωB97X-D3(BJ) relaxations and vibrations, and single points in four functionals, in PySCF, 2 runs (13 to 19 atoms): 347 to 1,998 s each on 8 vCPUs (AMD EPYC).", "search over shapes, conformers and spins, with the learned potential OrbMol-v2 (32 atoms): 340 s on 16 vCPUs (AMD EPYC).", "ωB97X-D3(BJ) relaxations and vibrations, and single points in four functionals, in PySCF, 2 runs (32 atoms): 5,848 to 10,791 s each on 32 vCPUs (AMD EPYC).", "search for a reaction's path, with the learned potential OrbMol-v2, 3 runs (32 atoms): 1,346 to 1,600 s each on 16 vCPUs (AMD EPYC).", "ωB97X-D3(BJ) saddle search and vibrations, and single points in four functionals, in PySCF (32 atoms): 4,678 s on 32 vCPUs (AMD EPYC).", "ωB97X-D3(BJ) relaxation of a complex, its vibrations, and single points in four functionals, in PySCF (32 atoms): 6,466 s on 32 vCPUs (Intel Xeon)."]}